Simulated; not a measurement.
{"property": "segregation of a dopant, solute or vacancy to a planar fault", "host": "SiC", "host_structure": "6H", "fault": "single Shockley stacking fault (4,2) on (0 0 0 1)", "guest": "Si on a site of C, neutral", "series": ["Guests on sites of C at the single Shockley stacking fault (4,2) on (0 0 0 1) in 6H-SiC"], "definition": "A segregation energy is that of the cell with the guest at a site, less that with it at the reference, 13.5 Å from the fault's middle. A negative one means that the fault binds the guest. The fault's numbers are Zhdanov's, counted towards the Si face. The record is for this charge alone, which needn't be the stable one. The perfect crystal has three unlike sites, of which two were tried far from the fault, and the reference is the lower, which is cubic. Far from the fault the hexagonal one lies 0.028 eV higher in r²SCAN, and that much of such a site's energy isn't the fault's doing.", "method": "r²SCAN, with plane waves and PAW, in a fixed periodic cell of 288 sites, in which the faults lie 30 Å apart and the guest 10.7 Å from its images. The learned potential PET-MAD, which knows no charge, relaxed 24 starts, with the guest or its neighbours pushed off each site. r²SCAN relaxed every atom, from each ideal site, shaken and without symmetry. The plane waves faded out smoothly about a cutoff of 390 eV, with Gaussian smearing of 0.01 eV, and energies are taken to zero width. The k-mesh was 2×2×1, shifted off Γ. The DFT code's search for lower electronic states ran on each final structure, and included magnetic ones. HSE06 and PBEsol repeated the main sites as single points on r²SCAN's structures, at 390 and 390 eV. The structures were scaled by 1.000 for PBEsol, which brings the pure host to that functional's own volume. There is no spin–orbit coupling, and no vibration or temperature. Neighbours are listed out to 2.30 Å, or to 1.22 times the nearest one's distance if that is more.", "known_errors": "No segregation energy has been checked against a measurement. Wider or longer cells moved ten guests' energies by 0.003 eV (3%) on average, and at most by 0.019. A search with about three times the starts, and harder shakes, changed one of 32 cases drawn at random by over 0.01 eV: an interstitial H, by 0.08. None of those guests had a lone pair.", "segregation_energy_on_the_site_nearest_the_fault's_middle_eV": {"r2SCAN": 0.0, "HSE06": 0.0, "PBEsol": 0.0}, "agreement": "Every method is within 0.01 of zero.", "sites": [{"height_ang": 0.94, "segregation_energy_eV": {"r2SCAN": 0.0, "HSE06": 0.0, "PBEsol": 0.0}, "r2SCAN": {"without_the_guest": {"stacking": "cubic", "neighbours_ang": "4 Si at 1.886", "bader_charge_e": -2.89}, "neighbours_ang": "4 Si at 2.148", "move_off_the_site_ang": 0.02, "gap_on_a_mesh_that_misses_the_band_edges_eV": 2.21}}, {"height_ang": -1.58, "segregation_energy_eV": {"r2SCAN": 0.027, "HSE06": 0.022, "PBEsol": 0.032}, "r2SCAN": {"without_the_guest": {"stacking": "cubic", "neighbours_ang": "4 Si at 1.886", "bader_charge_e": -2.89}, "neighbours_ang": "3 Si at 2.145, 1 Si at 2.151", "move_off_the_site_ang": 0.01, "gap_on_a_mesh_that_misses_the_band_edges_eV": 2.18}}, {"height_ang": 3.46, "segregation_energy_eV": {"r2SCAN": 0.032}, "r2SCAN": {"without_the_guest": {"stacking": "hexagonal", "neighbours_ang": "3 Si at 1.884, 1 Si at 1.894", "bader_charge_e": -2.89}, "neighbours_ang": "3 Si at 2.145, 1 Si at 2.165", "move_off_the_site_ang": 0.0, "gap_on_a_mesh_that_misses_the_band_edges_eV": 2.2}}, {"height_ang": -4.09, "segregation_energy_eV": {"r2SCAN": 0.013}, "r2SCAN": {"without_the_guest": {"stacking": "cubic", "neighbours_ang": "4 Si at 1.886", "bader_charge_e": -2.89}, "neighbours_ang": "3 Si at 2.146, 1 Si at 2.153", "move_off_the_site_ang": 0.01, "gap_on_a_mesh_that_misses_the_band_edges_eV": 2.16}}, {"height_ang": 13.53, "role": "the reference", "stands_at_eV": 0.0, "r2SCAN": {"without_the_guest": {"stacking": "cubic", "neighbours_ang": "4 Si at 1.886", "bader_charge_e": -2.89}, "neighbours_ang": "4 Si at 2.148", "move_off_the_site_ang": 0.02, "gap_on_a_mesh_that_misses_the_band_edges_eV": 2.19}}, {"height_ang": -14.16, "segregation_energy_eV": {"r2SCAN": 0.028}, "r2SCAN": {"without_the_guest": {"stacking": "hexagonal", "neighbours_ang": "3 Si at 1.884, 1 Si at 1.894", "bader_charge_e": -2.89}, "neighbours_ang": "3 Si at 2.145, 1 Si at 2.166", "move_off_the_site_ang": 0.0, "gap_on_a_mesh_that_misses_the_band_edges_eV": 2.17}}], "relaxation_volume_at_the_reference_from_the_cell's_pressure_r2SCAN_ang3": 15.8, "clean_fault_r2SCAN": {"energy_mJ_per_m2": 2.3, "expansion_along_the_normal_ang": 0.0, "volume_for_each_site_ang3": 10.33}, "perfect_crystal_r2SCAN": {"space_group": "P6_3mc (186)", "unstrained_cell_to_which_the_indices_refer": {"a_ang": 3.079, "b_ang": 3.079, "c_ang": 15.107, "alpha": 90.0, "beta": 90.0, "gamma": 120.0}, "bulk_modulus_at_fixed_shape_and_sites_GPa": 227, "unstrained_gap_eV": 2.4}, "structures_r2SCAN": {"about": "The atoms are those nearest the guest, in Å from it, with z along the fault's normal.", "cell_ang": [[9.236, -5.332, 0.0], [0.0, 10.664, 0.0], [-1.539, -0.889, 30.214]], "at_a_height_of_0.94_ang": ["Si 0.000 0.000 0.000", "Si 0.000 0.000 -2.148", "Si 1.747 1.009 0.737", "Si 0.000 -2.018 0.737", "Si -1.747 1.009 0.737", "C 1.576 2.730 0.018", "C 3.152 0.000 0.018", "C -1.576 -2.730 0.018", "C 1.576 -2.730 0.018", "C -3.152 0.000 0.018", "C -1.576 2.730 0.018", "C 1.580 -0.912 -2.573", "C -1.580 -0.912 -2.573", "C 0.000 1.824 -2.573", "Si 0.000 0.000 3.159", "C 1.579 0.912 2.610", "C 0.000 -1.823 2.610", "C -1.579 0.912 2.610"], "at_the_reference": ["Si 0.000 0.000 0.000", "Si 0.000 0.000 -2.148", "Si -1.748 1.009 0.737", "Si 0.000 -2.018 0.737", "Si 1.748 1.009 0.737", "C 1.576 2.730 0.017", "C 3.152 0.000 0.017", "C -1.576 -2.730 0.017", "C 1.576 -2.730 0.017", "C -3.152 0.000 0.017", "C -1.576 2.730 0.017", "C -1.580 -0.912 -2.574", "C 0.000 1.824 -2.574", "C 1.580 -0.912 -2.574", "Si 0.000 0.000 3.159", "C -1.579 0.912 2.609", "C 0.000 -1.823 2.609", "C 1.579 0.912 2.609"]}, "run_times": ["r²SCAN relaxation of the perfect crystal, in the DFT code (12 atoms): 18 s on 8 vCPUs (AMD EPYC).", "r²SCAN relaxation of a fault, with single points of it and of the perfect crystal, in the DFT code (24 atoms): 81 s on 16 vCPUs (Intel Xeon 6975P-C).", "a search of a guest's sites and forms on the learned potential PET-MAD (288 atoms): 319 s on 16 vCPUs (AMD EPYC).", "r²SCAN runs of the wide cell without a guest, in the DFT code, 2 runs (288 atoms): 27 to 174 s each on 16 vCPUs (AMD EPYC 9755, Intel Xeon Platinum 8488C).", "r²SCAN relaxation and single point of a guest at one site, in the DFT code, 6 runs (288 atoms): 165 to 655 s each on 16 vCPUs (AMD EPYC 9R45, Intel Xeon, Intel Xeon 6975P-C).", "HSE06 single points on r²SCAN's structures, in the DFT code (288 atoms): 40 s on one H100.", "PBEsol search for the perfect crystal's volume, in the DFT code (12 atoms): 4 s on 8 vCPUs (AMD EPYC).", "PBEsol single points on r²SCAN's structures, in the DFT code, 3 runs (288 atoms): 120 to 157 s each on 16 vCPUs (AMD EPYC 9755)."]}